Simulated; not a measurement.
{"formula": "Ba4Sb2O9", "space_group": "P6_3/m", "property": "phonon spectrum", "method": {"name": "harmonic phonons by finite displacements in r²SCAN", "program": "Our DFT code for the forces and phonopy 4.13 for the interpolation, with our own scripts for the force constants and sums", "known_error": "In our tests of r²SCAN, 11 of 136 crystals with a measured structure had an imaginary mode, and in 7 crystals whose lowest mode was at 20i to 73i cm⁻¹, VASP's lay within 9 cm⁻¹ of it."}, "notes": ["The force constants are from frozen waves at 4 distinct wavevectors, on a superlattice that is at least 12 Å across.", "The LO–TO splitting is from Born charges and ε∞ found by perturbation theory in our DFT code with r²SCAN.", "The zone's boundary is listed only where a wave doubles the cell.", "The dispersion's lines are in the reciprocal axes of the conventional cell, and run from Γ up to the wave that doubles the primitive cell. A point with * is interpolated, which is least sure for the lowest branches, and can make a real mode imaginary. At ζ = 0 the longitudinal modes have their shift for that direction.", "A negative frequency is an imaginary one.", "The values leave out spin–orbit coupling.", "The remaining notes are on the crystal's structure and ground state.", "The gap in r²SCAN is typically 20 to 30% too narrow, by our tests."], "caution": "Some of these results are doubtful; see the notes after them.", "values": {"has_imaginary_modes": null, "highest_frequency_cm-1": 728, "optical_frequencies_at_gamma_cm-1": [38, 38, 40, 43, 43, 44, 44, 65, 77, 80, 83, 88, 98, 98, 103, 103, 108, 108, 111, 115, 115, 122, 122, 126, 126, 129, 129, 131, 131, 133, 148, 166, 166, 166, 167, 167, 170, 203, 203, 205, 205, 221, 228, 248, 258, 282, 282, 289, 291, 293, 293, 297, 302, 302, 311, 311, 361, 374, 374, 375, 375, 377, 380, 425, 425, 426, 426, 435, 435, 435, 435, 501, 558, 559, 564, 642, 642, 643, 643, 651, 651, 652, 652, 688, 721, 722, 728], "frequencies_at_zone_boundary_cm-1": {"M": [-7, 35, 37, 47, 56, 58, 59, 63, 67, 67, 71, 73, 76, 78, 79, 86, 91, 93, 95, 96, 98, 103, 113, 114, 120, 121, 123, 132, 132, 132, 137, 147, 153, 154, 163, 168, 180, 189, 192, 193, 203, 205, 208, 209, 218, 219, 230, 231, 281, 281, 283, 283, 297, 299, 309, 309, 321, 327, 329, 334, 352, 354, 383, 383, 426, 426, 428, 428, 448, 448, 454, 460, 476, 480, 485, 488, 547, 548, 645, 646, 653, 654, 656, 660, 686, 687, 706, 708, 715, 724], "A": [24, 24, 24, 24, 34, 34, 45, 45, 45, 45, 75, 75, 84, 84, 96, 96, 100, 100, 100, 100, 113, 113, 113, 113, 123, 123, 123, 123, 131, 131, 131, 131, 157, 157, 166, 166, 166, 166, 168, 168, 204, 204, 204, 204, 225, 225, 253, 253, 286, 286, 286, 286, 290, 290, 308, 308, 308, 308, 364, 364, 374, 374, 374, 374, 379, 379, 426, 426, 426, 426, 435, 435, 435, 435, 558, 558, 564, 564, 643, 643, 643, 643, 652, 652, 652, 652, 717, 717, 726, 726], "L": [31, 31, 40, 40, 53, 53, 61, 61, 64, 64, 72, 72, 80, 80, 86, 86, 88, 88, 97, 97, 100, 100, 114, 114, 122, 122, 126, 126, 130, 130, 143, 143, 154, 154, 165, 165, 184, 184, 192, 192, 204, 204, 209, 209, 219, 219, 230, 230, 282, 282, 283, 283, 300, 300, 308, 308, 316, 316, 340, 340, 350, 350, 383, 383, 426, 426, 428, 428, 448, 448, 457, 457, 478, 478, 487, 487, 548, 548, 646, 646, 653, 653, 658, 658, 687, 687, 706, 706, 721, 721]}, "dispersion_cm-1": {"(ζ, 0, 0)": {"ζ = 0": [0, 0, 0, 38, 38, 40, 43, 43, 44, 44, 65, 77, 80, 83, 88, 98, 99, 103, 103, 108, 108, 111, 115, 116, 122, 122, 126, 126, 129, 131, 131, 133, 148, 155, 166, 166, 166, 167, 170, 199, 203, 203, 205, 205, 221, 228, 248, 258, 282, 282, 289, 291, 293, 293, 297, 302, 311, 311, 311, 361, 374, 374, 375, 377, 380, 425, 425, 426, 426, 428, 435, 435, 435, 455, 501, 558, 559, 564, 642, 643, 643, 651, 651, 652, 652, 688, 706, 721, 722, 728], "ζ = 1/4*": [22, 38, 39, 45, 48, 52, 54, 58, 64, 65, 70, 74, 74, 78, 83, 94, 96, 97, 98, 101, 101, 103, 105, 106, 120, 122, 126, 129, 130, 131, 137, 144, 144, 156, 166, 166, 175, 177, 185, 195, 203, 205, 207, 208, 217, 222, 241, 241, 281, 284, 285, 286, 292, 296, 306, 309, 310, 321, 324, 344, 346, 366, 378, 379, 427, 428, 429, 429, 437, 439, 439, 440, 460, 473, 492, 515, 554, 554, 644, 645, 651, 652, 656, 658, 671, 688, 705, 715, 718, 726], "ζ = 1/2": [-7, 35, 37, 47, 56, 58, 59, 63, 67, 67, 71, 73, 76, 78, 79, 86, 91, 93, 95, 96, 98, 103, 113, 114, 120, 121, 123, 132, 132, 132, 137, 147, 153, 154, 163, 168, 180, 189, 192, 193, 203, 205, 208, 209, 218, 219, 230, 231, 281, 281, 283, 283, 297, 299, 309, 309, 321, 327, 329, 334, 352, 354, 383, 383, 426, 426, 428, 428, 448, 448, 454, 460, 476, 480, 485, 488, 547, 548, 645, 646, 653, 654, 656, 660, 686, 687, 706, 708, 715, 724]}, "(ζ, ζ, 0)": {"ζ = 0": [0, 0, 0, 38, 38, 40, 43, 43, 44, 44, 65, 77, 80, 83, 88, 98, 99, 103, 103, 108, 108, 111, 115, 116, 122, 122, 126, 126, 129, 131, 131, 133, 148, 155, 166, 166, 166, 167, 170, 199, 203, 203, 205, 205, 221, 228, 248, 258, 282, 282, 289, 291, 293, 293, 297, 302, 311, 311, 311, 361, 374, 374, 375, 377, 380, 425, 425, 426, 426, 428, 435, 435, 435, 455, 501, 558, 559, 564, 642, 643, 643, 651, 651, 652, 652, 688, 706, 721, 722, 728], "ζ = 1/3*": [34, 34, 42, 47, 53, 53, 64, 64, 69, 69, 70, 74, 78, 78, 78, 78, 88, 88, 96, 96, 108, 109, 109, 116, 120, 120, 127, 127, 132, 138, 138, 138, 147, 157, 168, 168, 187, 190, 190, 195, 202, 202, 212, 214, 214, 216, 228, 228, 283, 285, 285, 293, 295, 295, 310, 317, 321, 321, 328, 328, 350, 350, 405, 405, 406, 407, 431, 434, 449, 450, 464, 464, 468, 468, 490, 490, 546, 546, 649, 649, 650, 650, 657, 660, 688, 688, 709, 709, 713, 719], "ζ = 1/2": [-7, 35, 37, 47, 56, 58, 59, 63, 67, 67, 71, 73, 76, 78, 79, 86, 91, 93, 95, 96, 98, 103, 113, 114, 120, 121, 123, 132, 132, 132, 137, 147, 153, 154, 163, 168, 180, 189, 192, 193, 203, 205, 208, 209, 218, 219, 230, 231, 281, 281, 283, 283, 297, 299, 309, 309, 321, 327, 329, 334, 352, 354, 383, 383, 426, 426, 428, 428, 448, 448, 454, 460, 476, 480, 485, 488, 547, 548, 645, 646, 653, 654, 656, 660, 686, 687, 706, 708, 715, 724]}, "(0, 0, ζ)": {"ζ = 0": [0, 0, 0, 38, 38, 40, 43, 43, 44, 44, 71, 80, 83, 88, 94, 98, 98, 103, 103, 108, 108, 111, 115, 115, 122, 122, 126, 126, 129, 129, 131, 131, 133, 166, 166, 166, 167, 167, 170, 173, 203, 203, 205, 205, 221, 228, 248, 258, 282, 282, 289, 291, 293, 293, 302, 302, 311, 311, 361, 367, 374, 374, 375, 375, 377, 380, 425, 425, 426, 426, 435, 435, 435, 435, 558, 559, 564, 564, 642, 642, 643, 643, 651, 651, 652, 652, 715, 721, 722, 728], "ζ = 1/4*": [13, 13, 20, 33, 33, 39, 44, 44, 45, 45, 71, 81, 81, 87, 94, 99, 99, 102, 102, 103, 110, 110, 114, 114, 122, 122, 125, 125, 130, 130, 131, 131, 143, 166, 166, 166, 167, 167, 167, 170, 203, 203, 205, 205, 222, 227, 250, 257, 283, 283, 290, 290, 290, 291, 304, 304, 310, 310, 362, 366, 374, 374, 375, 375, 377, 380, 425, 425, 426, 426, 435, 435, 435, 435, 558, 559, 564, 564, 642, 642, 643, 643, 651, 651, 652, 652, 716, 719, 724, 727], "ζ = 1/2": [24, 24, 24, 24, 34, 34, 45, 45, 45, 45, 75, 75, 84, 84, 96, 96, 100, 100, 100, 100, 113, 113, 113, 113, 123, 123, 123, 123, 131, 131, 131, 131, 157, 157, 166, 166, 166, 166, 168, 168, 204, 204, 204, 204, 225, 225, 253, 253, 286, 286, 286, 286, 290, 290, 308, 308, 308, 308, 364, 364, 374, 374, 374, 374, 379, 379, 426, 426, 426, 426, 435, 435, 435, 435, 558, 558, 564, 564, 643, 643, 643, 643, 652, 652, 652, 652, 717, 717, 726, 726]}}, "density_of_states": {"bin_width_cm-1": 40, "percent_of_modes": [2, 13, 12, 10, 7, 8, 1, 11, 4, 3, 6, 5, 2, 2, 0, 0, 7, 5, 1], "percent_imaginary": "<0.1"}, "mean_frequency_cm-1": null, "zero_point_energy_meV_per_atom": null, "vibrational_entropy_J_per_K_mol_atoms": null, "isochoric_heat_capacity_J_per_K_mol_atoms": null}, "structure": {"cell": {"a": 6.102, "c": 16.468}, "sites": [["Ba", "2a", 0, 0, 0.25], ["Ba", "2b", 0, 0, 0], ["Ba", "4f", "1/3", "2/3", 0.1258], ["Sb", "4f", "1/3", "2/3", 0.6613], ["O", "6h", 0.4785, 0.0497, 0.25], ["O", "12i", 0.1104, 0.3529, 0.6072]], "relaxed_in": "r²SCAN", "starting_structure": "a guess, made by putting other elements into another crystal's structure, and relaxing or resizing it with learned potentials"}, "ground_state": {"method": "r²SCAN", "program": "our DFT code", "energy_above_hull_meV_per_atom": 0, "magnetic_order": "none"}, "notes_on_the_results": {"notes": ["It isn't settled whether any mode is imaginary. The lowest calculated mode is 7i cm⁻¹ at M. That mode's stiffness is within the calculation's noise of zero. It has 61% of its kinetic energy on Ba, 23% on Sb and 16% on O, and moves the atoms mostly along c.", "The optical frequencies at Γ are without the shift of the longitudinal modes, which takes none above the highest.", "The sums over the modes don't count as values, since they need every mode to be real, which is in doubt. With every imaginary mode taken as a real one of the same size, the sums over the zone give a mean frequency of 286 cm⁻¹, a zero-point energy of 53.1 meV per atom, and at 298 K an entropy of 27.2 and a heat capacity of 20.5 J/(K·mol of atoms). The lowest gap in the spectrum runs from 258 to 280 cm⁻¹."]}, "run_times": {"this_property": ["Our DFT code, r²SCAN single point (30 atoms, 32 k-points): 28 s on 4 vCPUs (AMD EPYC).", "Our DFT code, r²SCAN single point, 75 runs: from 14 s (30 atoms, 32 k-points) to 38 s (60 atoms, 16 k-points) on 16 vCPUs (AMD EPYC), summing to 31 min.", "Our DFT code, r²SCAN DFPT permittivity and Born charges with their ground state (30 atoms, 32 k-points, further k-points of its own for the field's response): 34 s on 16 vCPUs (AMD EPYC).", "phonopy, phonon spectrum and thermal properties from given force constants (30 atoms): 9 s on 4 vCPUs (AMD EPYC).", "phonopy, phonon density of states from given force constants (30 atoms): 4 s on 4 vCPUs (AMD EPYC).", "phonopy, phonon dispersion from given force constants (30 atoms): 2 s on 4 vCPUs (AMD EPYC).", "Together these used 8.3 vCPU-hours."]}}